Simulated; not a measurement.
{"film": "amorphous In–Ga oxide (In:Ga = 1:5)", "defect": "an oxygen vacancy", "series": "Oxygen vacancies in amorphous In–Ga oxide (In:Ga = 1:5), from site to site", "method": "Plane-wave PAW DFT in our DFT code, at the one k-point (¼, ¼, ¼) and at the film's own fixed lattice. r²SCAN found the structures, with the middle of a smooth cutoff at 330 eV in the searches and then at 540 eV. HSE06, DD-PBE0 and HISS are single points at those structures, at 510 eV. DD-PBE0 has 1/ε∞ = 0.298 of exact exchange, by the film's calculated ε∞, and HISS is a double range-separated hybrid. An even number of electrons was relaxed without spin, and then tested for a lower magnetic state in r²SCAN, but in the hybrids only at saddles with a narrow gap. \"HSE06, relaxed\" is no single point, but has each structure converged again in HSE06. At each charge DFT relaxed starting structures about the site, and for a full shell that stayed there a learned potential proposed more. The lowest form at the site was taken, which needn't be the lowest in the cell. Where hops were searched, it then settled, step by step, into any lower minimum that it reaches with its electrons kept, either over less than 0.2 eV or, if that minimum is no hop away, by a way no higher than its lowest hop. Values are for the settled form unless they say otherwise. A vacancy lies at that O site of the perfect film which is left over when all O are matched to those by the least movement, so it can move while trapped electrons stay on some of the same metals. An ionised one often settles at another site, and its main level then includes that move. Annealing, which wasn't done, would let an ionised one find lower sites and the glass close up further about it, and so raise its levels. A hop moves an O or H by over 1.5 Å to another site, or changes what an H is bonded to. It keeps any trapped electrons at every minimum and saddle on its way, and in r²SCAN has a barrier back of at least 0.15 eV. Its barrier is r²SCAN's highest saddle over the start, with no zero-point energy or correction for images. Where it has several, those within 0.1 eV of that one were tested too, and some lower ones, as where its prefactor is large. Its rate adds the waiting time over any of them that lengthens the wait by a quarter or more in some method. An untested one may still be the slowest. A rate is along that one way, and counts no time in any minimum but the start. A hop's end may fall further. A single hop may be undone, so these aren't the activation energies of diffusion. Climbing-image nudged elastic bands (NEBs) ran towards the likeliest neighbouring minima. A saddle was sought at each hump, and any that converged was relaxed down both sides, until saddles, or NEBs with no hump, joined the two ends, or a few rounds had run. The lowest hops found are given, with each sort of end in turn. Rates are from harmonic transition-state theory with quantum modes and no thermal expansion, times Skodje and Truhlar's tunnelling factor for a parabolic barrier. A prefactor is one saddle's rate divided by exp(−barrier/kT), so it includes the zero-point energy, which the barrier leaves out. Every method's rate has r²SCAN's prefactor, in which any other mode within 15 cm⁻¹ of zero counts as 15. The modes are the whole cell's, at the lower cutoff. Structures and charges are r²SCAN's. In, Ga and Zn count as bonded to O within 2.65, 2.35 and 2.5 Å, and to H within 2.45, 2.2 and 2.25. A bond to O is broken or made if it passes that by 0.15 Å on both sides. Coordinates are in Å from the O, the vacant site, the H or the middle of two H.", "film's_making": "The film is modelled by 8 cubic, periodic and stoichiometric cells of 180 atoms, with no surface and no hydrogen of their own. A learned potential cooled each from a melt, at 10 K/ps from 1,900 to 700 K, at no pressure. r²SCAN relaxed the cells to zero pressure, though a cube keeps a shear stress of about 1 GPa, and aged them: it put a vacancy (neutral, and +2) or a proton at each O, or a hydride beside each metal atom, relaxed, undid that and relaxed again, and kept any form that was over 0.04 eV lower with no O–O or metal–metal bond. A wider search can still find lower ones. A sputtered or ALD film isn't made so, and its structure may differ.", "known_errors": "At 34 sites r²SCAN's search was repeated with twice the effort and another seed. Of their 50 lowest barriers, 37 stayed within 0.05 eV. The rest moved by a median of 24%, and three several-fold, mostly as the defect began in another form. At the full cutoff and with opposite finite differences, 12 hops' r²SCAN prefactors moved by 0.08 of a decade (root mean square; 20%), but the harmonic approximation itself wasn't tested. Converged again in cells eight times as large, in r²SCAN at the lower cutoff, 61 barriers moved by 0.10 eV (root mean square; 12% of their mean), and most where the defect rearranges the film widely. Nine more had saddles whose filled level lay over r²SCAN's conduction edge or within 0.3 eV of it, and at least four of those ionised. Even with their electrons kept at the defect, the nine fell by 25% on average (17% in HSE06 at those structures), and two by over 75%. At the same structures, 31 r²SCAN barriers differed in VASP by 0.05 eV (root mean square; 6%). Against the RPA at the same structures, 36 barriers of defects with H were on average 12% lower in r²SCAN, and 7 to 8% in HSE06 and DD-PBE0, while HISS's scattered by 12%. For 24 of bare vacancies, the root mean square difference was 5% in HSE06 and DD-PBE0, 10% in r²SCAN and 14% in HISS. ", "lab_check": "We found no measured barrier or rate that is known to be this defect's, so these values are unchecked. Models of films' anneals and transistors' drift that were built on like calculations have missed their tests against measurements.", "cell": {"atoms": "In12 Ga60 O108", "side_Å": 12.98, "film's_density_g/cm³": 5.5}, "site": "cell 8, site 131 (Ga3), an O that was chosen at random, apart from its cell's others", "charges": [{"charge": "+2", "start": {"vacant_O_site_in_the_perfect_film,_which_isn't_the_chosen_one": {"its_metals_(and_how_many_O_each_has)": "Ga at 1.81 Å (4 O), Ga at 1.82 Å (4 O)", "Bader_charge_e": -1.32, "electron's_potential_energy_over_the_mean_at_O_eV": 0.22}}, "search": "16 relaxations at neighbouring places, 73 NEBs and 75 saddles", "hops": [{"hop": "the vacancy moves", "saddles_on_the_way": 5, "at_the_highest": "a rearrangement on the way", "film's_change": {"furthest_move": "Ga by 2.06 Å", "move_over_0.5_Å": "8 Ga, 13 O and 1 In", "bonds_broken": "3 In–O and 8 Ga–O", "bonds_made": "1 In–O and 10 Ga–O"}, "saddle": {"its_unstable_mode_moves_most": "O", "moving_O's_metals": "Ga at 1.79 Å (4 O), Ga at 1.84 Å (5 O)", "atoms_within_3.5_Å_of_the_moving_O_xyz": "O 0.00 0.00 0.00; Ga -1.28 -1.22 -0.25; Ga 1.82 -0.15 0.23; Ga -0.09 -0.64 2.27; O 1.45 0.33 2.10; O -1.67 -1.34 1.57; O 1.96 -1.60 -1.27; O -2.39 1.10 -1.21; O 2.60 1.16 -0.82; Ga -1.10 2.49 -1.18; O -0.72 -3.05 -0.54; O 0.09 2.10 -2.53; O -2.56 -1.59 -1.53; O 0.86 -2.54 2.08; Ga 1.89 1.39 -2.54; O 0.37 3.45 -0.25", "imaginary_wavenumber_cm⁻¹": 105}, "end": {"metals_about_the_emptied_site": "Ga3"}, "end_over_the_start_eV": {"r²SCAN": 0.55, "HSE06": 0.63, "DD-PBE0": 0.79, "HISS": 1.04, "HSE06, relaxed": 0.63}, "barrier_eV": {"r²SCAN": 1.5, "HSE06": 1.63, "DD-PBE0": 1.81, "HISS": 2.15, "HSE06, relaxed": 1.64}, "barrier's_range_across_methods": {"eV": 0.65, "percent_of_their_mean": 37}, "zero-point_change_eV": -0.16, "rates": {"100 °C": {"prefactor_THz": 15000.0, "log10_of_the_rate_per_second": {"r²SCAN": -4.1, "HSE06": -5.9, "DD-PBE0": -8.3, "HISS": -12.9, "HSE06, relaxed": -6.0}, "range_in_decades": 8.7}, "250 °C": {"prefactor_THz": 7700.0, "log10_of_the_rate_per_second": {"r²SCAN": 1.4, "HSE06": 0.2, "DD-PBE0": -1.5, "HISS": -4.8, "HSE06, relaxed": 0.1}, "range_in_decades": 6.2}, "400 °C": {"prefactor_THz": 5800.0, "log10_of_the_rate_per_second": {"r²SCAN": 4.5, "HSE06": 3.5, "DD-PBE0": 2.2, "HISS": -0.3, "HSE06, relaxed": 3.5}, "range_in_decades": 4.8}}, "notes": ["Its prefactor is unusually large, as the modes are much softer at the saddle. The harmonic rate may be too high, or another of its saddles may limit it."]}, {"hop": "the vacancy moves", "saddles_on_the_way": 6, "at_the_highest": "a rearrangement on the way", "film's_change": {"furthest_move": "Ga by 1.77 Å", "move_over_0.5_Å": "7 Ga and 12 O", "bonds_broken": "2 In–O and 7 Ga–O", "bonds_made": "2 In–O and 8 Ga–O"}, "saddle": {"its_unstable_mode_moves_most": "Ga", "moving_O's_metals": "Ga at 1.86 Å (4 O), Ga at 1.90 Å (5 O), In at 2.61 Å (6 O)", "atoms_within_3.5_Å_of_the_moving_O_xyz": "O 0.00 0.00 0.00; Ga 1.38 -0.56 1.12; Ga -0.22 -1.56 -1.05; In -2.48 -0.01 0.81; O -2.00 -1.75 -0.26; O 0.06 1.62 2.15; O -1.27 2.21 -0.88; Ga -0.29 2.69 0.65; O 0.26 -2.76 0.25; Ga -0.23 1.66 -2.28; O 1.00 -0.86 -2.54; O 2.46 -1.57 -0.12; O -1.66 -0.62 2.75; O 2.73 0.60 1.71; O 1.52 2.96 0.34; O 1.34 -1.67 2.66; O -1.63 0.70 -2.99", "imaginary_wavenumber_cm⁻¹": 107}, "end": {"metals_about_the_emptied_site": "InGa2"}, "end_over_the_start_eV": {"r²SCAN": 0.9, "HSE06": 0.82, "DD-PBE0": 0.83, "HISS": 0.9, "HSE06, relaxed": 0.82}, "barrier_eV": {"r²SCAN": 1.73, "HSE06": 1.72, "DD-PBE0": 1.78, "HISS": 1.91, "HSE06, relaxed": 1.72}, "barrier's_range_across_methods": {"eV": 0.19, "percent_of_their_mean": 11}, "zero-point_change_eV": -0.04, "other_saddles_that_slow_it": [{"over_r²SCAN's_highest_eV": {"r²SCAN": -0.01, "HSE06": 0.06, "DD-PBE0": 0.1, "HISS": 0.16}, "imaginary_wavenumber_cm⁻¹": 93, "zero-point_change_eV": -0.07, "prefactor_THz": {"100 °C": 23.0, "250 °C": 16.0, "400 °C": 14.0}}], "rates": {"100 °C": {"prefactor_THz": 25.0, "log10_of_the_rate_per_second": {"r²SCAN": -10.2, "HSE06": -10.7, "DD-PBE0": -12.0, "HISS": -14.6, "HSE06, relaxed": -10.6}, "range_in_decades": 4.4}, "250 °C": {"prefactor_THz": 22.0, "log10_of_the_rate_per_second": {"r²SCAN": -3.7, "HSE06": -4.0, "DD-PBE0": -4.9, "HISS": -6.8, "HSE06, relaxed": -3.9}, "range_in_decades": 3.1}, "400 °C": {"prefactor_THz": 20.0, "log10_of_the_rate_per_second": {"r²SCAN": 0.0, "HSE06": -0.3, "DD-PBE0": -1.0, "HISS": -2.4, "HSE06, relaxed": -0.2}, "range_in_decades": 2.4}}, "notes": ["Its rates count the other saddle given too, while the barrier and the prefactor beside them are those of r²SCAN's highest alone. A height over it is from single points at both saddles, as the search left them, with spin tested only at a narrow gap. Relaxed HSE06 takes HSE06's."]}, {"hop": "the vacancy moves", "saddles_on_the_way": 8, "film's_change": {"furthest_move": "Ga by 2.27 Å", "move_over_0.5_Å": "10 Ga, 22 O and 1 In", "bonds_broken": "3 In–O and 10 Ga–O", "bonds_made": "4 In–O and 8 Ga–O"}, "saddle": {"its_unstable_mode_moves_most": "O", "moving_O's_metals": "Ga at 1.76 Å (4 O), Ga at 1.78 Å (4 O)", "atoms_within_3.5_Å_of_the_moving_O_xyz": "O 0.00 0.00 0.00; Ga 1.17 -1.30 -0.17; Ga -0.79 1.60 0.04; O 0.17 2.47 1.46; Ga 2.42 1.02 -1.40; O -1.03 -0.39 -2.77; O 2.61 -0.77 -1.26; O 1.85 -1.86 1.44; O -0.74 2.46 -1.61; O -2.55 1.61 0.60; O 1.16 -2.77 -1.26; O 2.93 1.49 0.24", "imaginary_wavenumber_cm⁻¹": 108}, "end": {"metals_about_the_emptied_site": "Ga3"}, "end_over_the_start_eV": {"r²SCAN": 0.5, "HSE06": 0.53, "DD-PBE0": 0.62, "HISS": 0.66, "HSE06, relaxed": 0.53}, "barrier_eV": {"r²SCAN": 1.78, "HSE06": 1.84, "DD-PBE0": 1.91, "HISS": 1.94, "HSE06, relaxed": 1.84}, "barrier's_range_across_methods": {"eV": 0.17, "percent_of_their_mean": 9}, "zero-point_change_eV": -0.06, "other_saddles_that_slow_it": [{"over_r²SCAN's_highest_eV": {"r²SCAN": -0.14, "HSE06": -0.22, "DD-PBE0": -0.25, "HISS": -0.24}, "imaginary_wavenumber_cm⁻¹": 52, "zero-point_change_eV": -0.02, "prefactor_THz": {"100 °C": 12.0, "250 °C": 13.0, "400 °C": 13.0}}, {"over_r²SCAN's_highest_eV": {"r²SCAN": -0.14, "HSE06": -0.14, "DD-PBE0": -0.1, "HISS": 0.0}, "imaginary_wavenumber_cm⁻¹": 126, "zero-point_change_eV": -0.08, "prefactor_THz": {"100 °C": 130.0, "250 °C": 92.0, "400 °C": 80.0}}], "rates": {"100 °C": {"prefactor_THz": 80.0, "log10_of_the_rate_per_second": {"r²SCAN": -10.1, "HSE06": -11.0, "DD-PBE0": -11.8, "HISS": -12.6, "HSE06, relaxed": -10.9}, "range_in_decades": 2.4}, "250 °C": {"prefactor_THz": 69.0, "log10_of_the_rate_per_second": {"r²SCAN": -3.4, "HSE06": -3.9, "DD-PBE0": -4.6, "HISS": -5.1, "HSE06, relaxed": -3.9}, "range_in_decades": 1.8}, "400 °C": {"prefactor_THz": 65.0, "log10_of_the_rate_per_second": {"r²SCAN": 0.3, "HSE06": 0.0, "DD-PBE0": -0.5, "HISS": -1.0, "HSE06, relaxed": 0.0}, "range_in_decades": 1.3}}, "notes": ["Its rates count the other saddles given too, while the barrier and the prefactor beside them are those of r²SCAN's highest alone. A height over it is from single points at both saddles, as the search left them, with spin tested only at a narrow gap. Relaxed HSE06 takes HSE06's."]}]}, {"charge": "0", "start": {"vacant_O_site_in_the_perfect_film": {"its_metals_(and_how_many_O_each_has)": "Ga at 1.83 Å (4 O), Ga at 1.87 Å (4 O), Ga at 1.87 Å (4 O)", "Bader_charge_e": -1.32, "electron's_potential_energy_over_the_mean_at_O_eV": -0.43}, "trapped_electrons": {"of_the_highest_filled_level": "Ga with 3 O has 22% (and gains 0.72 e), Ga with 3 O has 16% (and gains 0.49 e)", "closest_of_those_metals": "Ga–Ga at 2.48 Å, against 2.93 in the perfect film"}}, "search": "12 relaxations at neighbouring places, 22 NEBs and 23 saddles", "ionising": "It can give electrons to the conduction band. In r²SCAN the lowest such way found has its top 1.40 eV over the start. That is only an upper bound, and has no rate, since the band lies well over its true edge at this k-point. That way is lower than any hop that was found at this charge, so in r²SCAN it would probably ionise first.", "hops": [{"hop": "the vacancy moves", "saddles_on_the_way": 1, "film's_change": {"furthest_move": "O by 3.59 Å", "move_over_0.5_Å": "3 O and 1 In", "bonds_broken": "2 In–O and 1 Ga–O", "bonds_made": "2 Ga–O"}, "saddle": {"its_unstable_mode_moves_most": "O", "moving_O's_metals": "Ga at 1.95 Å (4 O), Ga at 2.15 Å (5 O), Ga at 2.33 Å (4 O), In at 2.46 Å (5 O)", "atoms_within_3.5_Å_of_the_moving_O_xyz": "O 0.00 0.00 0.00; Ga 0.03 1.94 0.17; Ga 1.06 -1.86 -0.25; Ga 1.52 0.01 1.77; In -1.41 0.30 -1.99; O 2.60 -0.60 0.40; O 1.09 1.81 1.73; O -0.61 -2.76 -0.58; O -1.63 2.39 0.90; In -2.96 0.78 0.55; O -1.11 -1.91 2.25; O 1.99 -1.91 -1.84; Ga -1.98 -2.61 0.67; O -3.11 -1.25 0.13; O -0.01 -0.41 -3.47", "imaginary_wavenumber_cm⁻¹": 290}, "end": {"trapped_electrons": {"of_the_highest_filled_level": "In with 4 O has 21% (and gains 0.65 e), Ga with 3 O has 19% (and gains 0.55 e)", "closest_of_those_metals": "In–Ga at 2.71 Å, against 3.32 in the perfect film"}, "metals_about_the_emptied_site": "InGa2"}, "end_over_the_start_eV": {"r²SCAN": 0.73, "HSE06": 0.69, "DD-PBE0": 0.69, "HISS": 0.71, "HSE06, relaxed": 0.68}, "barrier_eV": {"r²SCAN": 2.12, "HSE06": 2.37, "DD-PBE0": 2.64, "HISS": 3.11, "HSE06, relaxed": 2.37}, "barrier's_range_across_methods": {"eV": 0.99, "percent_of_their_mean": 39}, "zero-point_change_eV": -0.16, "rates": {"100 °C": {"prefactor_THz": 40000.0, "log10_of_the_rate_per_second": {"HSE06": -15.4, "DD-PBE0": -19.0, "HISS": -25.4, "HSE06, relaxed": -15.3}, "range_in_decades": 10.1}, "250 °C": {"prefactor_THz": 21000.0, "log10_of_the_rate_per_second": {"HSE06": -6.5, "DD-PBE0": -9.1, "HISS": -13.7, "HSE06, relaxed": -6.5}, "range_in_decades": 7.2}, "400 °C": {"prefactor_THz": 16000.0, "log10_of_the_rate_per_second": {"HSE06": -1.5, "DD-PBE0": -3.5, "HISS": -7.1, "HSE06, relaxed": -1.5}, "range_in_decades": 5.6}}, "notes": ["At the saddle, in r²SCAN, the highest filled level lies over the conduction edge or within 0.3 eV of it, so in a larger cell the band may take its electrons.", "Its prefactor is unusually large, as the modes are much softer at the saddle. The harmonic rate may be too high."]}]}], "note_on_the_runs": "A run of rough relaxations has up to four, with the time of all and the steps of the longest.", "run_times": ["rough r²SCAN relaxations of a search, in our DFT code, 9 runs (179 atoms): 366 to 953 s each on 4 vCPUs (AMD EPYC).", "rough r²SCAN bands, with their saddles and descents, in our DFT code, 69 runs (179 atoms): 110 to 4,903 s each on 8 vCPUs (AMD EPYC, AMD EPYC 9755, Intel Xeon).", "rough r²SCAN bands, with their saddles and descents, in our DFT code, 26 runs (179 atoms): 364 to 4,371 s each on 4 vCPUs (AMD EPYC, Intel Xeon).", "r²SCAN saddle search and single point, in our DFT code, 5 runs (179 atoms): 211 to 411 s each on 8 vCPUs (AMD EPYC).", "single points in HSE06, DD-PBE0, HISS, with the search for lower states, in our DFT code, 8 runs (179 atoms): 38 to 121 s each on one H100.", "HSE06 saddle search and single point, in our DFT code, 4 runs (179 atoms): 28 to 36 s each on one H100.", "r²SCAN relaxation and single point, in our DFT code, 4 runs (179 atoms): 210 to 627 s each on 8 vCPUs (AMD EPYC, Intel Xeon).", "HSE06 relaxation and single point, in our DFT code, 4 runs (179 atoms): 22 to 26 s each on one H100.", "the whole cell's rough r²SCAN force constants, by finite differences, in our DFT code, 10 runs (179 atoms): 190 to 240 s each on one H100.", "single points in r²SCAN, HSE06, DD-PBE0, HISS, with the search for lower states, in our DFT code, 7 runs (179 atoms): 40 to 84 s each on one H100."]}